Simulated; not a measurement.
{"property": "binding of a point defect to a dislocation", "host": "Nb", "host_structure": "bcc", "dislocation": "1/2⟨111⟩ edge dislocation", "burgers_vector": "1/2⟨111⟩, 2.83 Å long", "line": "⟨112⟩", "glide_plane": "{110}", "defect": "interstitial C", "series": ["Interstitials at the 1/2⟨111⟩ edge dislocation in Nb, by defect", "Interstitial C at the dislocations of Nb, by dislocation", "Interstitial C at the 1/2⟨111⟩ edge dislocation in bcc elements, by host"], "definition": "The defect's energy in the perfect crystal less that at its best place found at the core, each over the same cell without it, so that a positive value means attraction. The defect is defined by the atoms added and removed, and may take any shape.", "cell": "A periodic cell of 414 atoms, 8.0 Å long along the line, has two straight dislocations of opposite sign. Each lies 20 Å from the nearest other, and the cell was strained to cancel its mean normal stresses across the line, which leaves shear stresses of up to 0.2 GPa. One dislocation takes the defect.", "method": "Plane-wave PAW DFT in our DFT code, at 0 K, with no vibrations or spin–orbit coupling. Every run has a cutoff of 330 eV (the middle of its fade, and below the program's default for many elements) and Gaussian smearing of 0.25 eV. PBEsol relaxed the structures, at its own lattice. The values in r²SCAN and RPBE are single points on those, scaled to each one's own volume. Each supercell's energy follows our DFT code's search for lower electronic states, magnetic ones included. The reference is a perfect supercell of 216 atoms with the same length along the line. Forces are under 0.02 eV/Å, with the atoms over 11 Å across the line from the defect held, on a 1×1×2 k-mesh that is shifted by a quarter step. Half-shifted meshes of 2×2×8 and 3×3×8 in the two cells, run from the same moments with no new search, change PBEsol's binding by +0.02 eV, which is added to each method's value. They also decide between places within 0.08 eV.", "search": "At the core the learned potential PET-MAD made 88 relaxations, from unlike hollows and other places and from random leaps. DFT relaxed 4 structures: the lowest of those. The perfect crystal was searched likewise, with 1 in DFT.", "known_errors": "This kind of calculation narrowly missed its check against measurements. r²SCAN gave 9 of 13 bindings within a factor of 1.5 (median error 18%), while H in Al, N in Fe, O in Ta and Ag in Al were 36 to 70% too weak. Differences between like cases had 13 of 16 signs right, but a median error of 53%, where 50% was allowed. That covers only the hosts Al, Fe, Ni, Cu, Ag, Ta and W. In a test with embedded-atom potentials, this cell bound a vacancy 8% more strongly in W and 2% more strongly in Fe than a cell over twice as wide. In 5 DFT repeats, a line at least half as long again changed the binding by 0.015 eV (3%) on average. In 11 random cases, a search twice as wide and from another seed changed none by over 0.03 eV (3%). On nine bindings in Al, Cu, Mo and W, eight of them in smaller cells, r²SCAN in VASP differed by 0.012 eV (2%) on average, and by at most 0.035 eV (9%). On 27 in Al, Nb and Ta it differed by 0.029 eV (4%) on average, and most for Fe, whose moments differed too: by 0.12 eV (14%) in Ta, and by 0.23 eV in Nb, where our DFT code found no binding. In 58 tests of r²SCAN, PBEsol and RPBE on small cells, these settings gave forces within 0.5% of those at 600 eV with the default cores.", "binding_energy_eV": {"PBEsol": 0.41, "r²SCAN": 0.34, "RPBE": 0.37}, "agreement": "All find attraction. They span 0.07 eV, or 19% of their mean size.", "by_place": {"about": "PBEsol's binding at each unlike place that it relaxed, on the relaxations' mesh, plus the finer meshes' change of the best place's binding. So the other rows can be 0.1 eV off.", "columns": ["x from the core's middle (Å)", "y", "the clean site's volume (% over the crystal's)", "nearest atoms", "binding (eV)"], "rows": [[-2.2, 0.8, 3.2, "6 Nb at 2.12–2.27 Å", 0.41], [-0.6, 2.9, 6.8, "6 Nb at 2.08–2.29 Å", 0.25], [2.6, 1.8, 5.4, "6 Nb at 2.09–2.28 Å", 0.16], [0.7, 0.7, 3.5, "6 Nb at 2.11–2.29 Å", 0.13]]}, "structures_in_PBEsol": {"about": "Of the main states. Atoms are given in Å from the guest, with z along the line, and at the core y normal to {110}. The crystal's nearest neighbours are 2.83 Å apart. An interstitial's clean site is the six nearest atoms of the clean cell. A Löwdin charge depends on its basis, and suits only a comparison of the two places.", "clean_core": {"atoms_unlike_the_crystal's_by_common_neighbour_analysis_in_8.02_ang_of_line": {"other": 13}}, "at_the_core": {"ang_from_the_core's_middle": 2.3, "side": "on the glide plane", "clean_site's_Voronoi_volume_percent_over_the_crystal's": 3.2, "nearest_atoms": "6 Nb at 2.12–2.27 Å", "host_atoms_that_moved_over_0.3_bonds": 0, "Lowdin_charge_e": -0.66, "moment_added_to_the_cell_muB": 0.0, "atoms": ["C 0.00 0.00 0.00", "Nb 1.67 1.04 0.79", "Nb -1.63 1.22 0.63", "Nb 1.24 -1.57 -0.76", "Nb -1.44 -1.36 -0.85", "Nb 0.35 1.03 -1.95", "Nb -0.43 -1.28 1.82", "Nb 2.11 -1.53 2.01", "Nb -0.45 3.35 -0.65", "Nb -0.66 1.15 3.32", "Nb -2.71 1.26 -2.04", "Nb 0.40 -1.39 -3.47", "Nb -3.08 -1.06 1.95", "Nb 0.27 -3.83 0.65", "Nb 0.55 3.30 2.06", "Nb 3.78 -1.42 -0.54", "Nb 2.57 3.25 -0.62", "Nb -4.03 -1.01 -0.69", "Nb -2.19 -1.14 -3.46"]}, "in_the_perfect_crystal": {"nearest_atoms": "6 Nb at 2.06–2.22 Å", "host_atoms_that_moved_over_0.3_bonds": 0, "Lowdin_charge_e": -0.65, "moment_added_to_the_cell_muB": 0.0, "atoms": ["C 0.00 0.00 0.00", "Nb -1.18 1.45 -0.85", "Nb 1.19 -1.45 0.85", "Nb 0.00 -1.11 -1.91", "Nb 0.00 1.11 1.91", "Nb -1.81 -1.11 0.64", "Nb 1.81 1.11 -0.64", "Nb -0.93 -1.17 3.33", "Nb 0.94 1.17 -3.33", "Nb -2.85 1.17 1.98", "Nb 2.85 -1.18 -1.97", "Nb -0.94 -3.48 -0.65", "Nb 0.94 3.48 0.65", "Nb -2.84 -1.13 -2.03", "Nb 2.84 1.13 2.03", "Nb -3.88 1.18 -0.69", "Nb 3.88 -1.18 0.69", "Nb -1.93 3.57 0.67", "Nb 1.93 -3.57 -0.67", "Nb 0.00 -3.56 2.07", "Nb 0.01 3.56 -2.07", "Nb -1.92 1.19 -3.46", "Nb 1.92 -1.19 3.46"]}}, "run_times": ["PBEsol relaxation of the host alone in the dipole's cell, with a search for lower electronic states, in our DFT code (414 atoms): 116 s on one H200.", "a search of a defect's sites and shapes, with the learned potential PET-MAD, 2 runs (216 to 414 atoms): 146 to 376 s each on 16 vCPUs (Intel Xeon).", "PBEsol relaxation of the defect in the dipole's cell, with a search for lower electronic states, in our DFT code, 4 runs (415 atoms): 85 to 90 s each on one H100.", "PBEsol single point of the host alone in the dipole's cell, on a finer mesh, in our DFT code (414 atoms): 38 s on one H200.", "PBEsol single point of the defect in the dipole's cell, on a finer mesh, in our DFT code (415 atoms): 34 s on one H100.", "r²SCAN single point of the defect in the dipole's cell, with a search for lower electronic states, in our DFT code (415 atoms): 126 s on one H100.", "r²SCAN single point of the host alone in the dipole's cell, with a search for lower electronic states, in our DFT code (414 atoms): 129 s on one H200.", "RPBE single point of the defect in the dipole's cell, with a search for lower electronic states, in our DFT code (415 atoms): 73 s on one H100.", "RPBE single point of the host alone in the dipole's cell, with a search for lower electronic states, in our DFT code (414 atoms): 71 s on one H200.", "PBEsol relaxation of the host alone in the perfect supercell, with a search for lower electronic states, in our DFT code (216 atoms): 700 s on 16 vCPUs (AMD EPYC).", "PBEsol relaxation of the defect in the perfect supercell, with a search for lower electronic states, in our DFT code (217 atoms): 30 s on one H100.", "PBEsol single point of the host alone in the perfect supercell, on a finer mesh, in our DFT code (216 atoms): 21 s on one H100.", "PBEsol single point of the defect in the perfect supercell, on a finer mesh, in our DFT code (217 atoms): 22 s on one H100.", "r²SCAN single point of the defect in the perfect supercell, with a search for lower electronic states, in our DFT code (217 atoms): 41 s on one H100.", "r²SCAN single point of the host alone in the perfect supercell, with a search for lower electronic states, in our DFT code (216 atoms): 1,502 s on 16 vCPUs (AMD EPYC).", "RPBE single point of the defect in the perfect supercell, with a search for lower electronic states, in our DFT code (217 atoms): 26 s on one H100.", "RPBE single point of the host alone in the perfect supercell, with a search for lower electronic states, in our DFT code (216 atoms): 779 s on 16 vCPUs (AMD EPYC)."]}